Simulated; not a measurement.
{"material": "R-3m RbSmS₂(10-14) on Cmcm BaZnOS(010)", "family": "junctions of semiconductors and insulators", "design": {"substrate": "BaZnOS", "film": "RbSmS2", "fit": 1}, "method": "One abrupt interface between two stoichiometric slabs in vacuum, at 0 K, with the film strained to the substrate. Indices are on the axes of each space group's standard setting. Each crystal was relaxed beforehand in r²SCAN+rVV10 in VASP. The learned potential PET-MAD ranked its faces and endings, and with D3 chose the arrangement, and but for magnetic metals and some other magnets set the film's thinning and inner displacements and each slab's far face, which DFT holds as they are. r²SCAN+rVV10 in our DFT code (PAW, 480 eV, dipole correction) relaxed up to 6 Å on each side of the interface, and the same atoms of each slab alone, for up to three pairs of endings. The values are those of the pair with the highest work of separation less the cost of its two cuts, which is the potential's less what the bare slabs gain in DFT. Band edges are those of the unstrained bulk crystals in HSE06, plus any spin–orbit shift from r²SCAN in VASP, lined up by the atoms' potentials in each slab's middle, and followed to the interface along any field there.", "check_against_measurements": {"summary": "The valence offsets were compared with published measurements on 103 pairs, whatever face was measured, and the conduction offsets on 40, many of them derived from measured gaps. They were 0.91 and 0.93 eV off (root mean square). Half of the valence offsets were within 0.38 eV, but 19 missed by over 1 eV, and the worst by 3.9 eV. Sorted afterwards, those with a face that is said to be made neutral by a partly filled plane, or with a warning of a field, did no better than predicting no change, and those with a gap of over 6 eV were about 1.2 eV off. The work and the dipole are unchecked. About a fifth of the library was added after this comparison: most of its magnets, ordered alloys and semimetals, every crystal of over 24 atoms, and those with Pr, Nd or a noble gas.", "properties": {"valence offset": {"bar": "missed, with a mean error in a change of 0.92 eV, against a bar of 0.35 and 1.76 for predicting no change", "least_change_taken_as_resolved": "0.95 eV"}, "conduction offset": {"bar": "missed, with a mean error in a change of 0.70 eV, against a bar of 0.35 and 1.42 for predicting no change", "least_change_taken_as_resolved": "0.95 eV"}}}, "known_limit": "Where our DFT code holds a lanthanide's 4f shell in the core, it uses pslibrary's PAW files with an added f projector. That projector was set by agreement with VASP, so a repeat in VASP isn't wholly independent. Our DFT code often warns that a k-mesh, which is shifted off Γ, lacks the crystal's symmetry. For 107 bulk crystals with that warning, the HSE06 gaps were within 0.1 eV of VASP's. Its effect on the slabs is untested.", "warnings": ["The 4f electrons of Sm are held in the core, as for a trivalent atom, by pslibrary's PAW files with an added f projector that was set by agreement with VASP.", "Nothing tests how far the two crystals would react in time, or whether this interface could be grown. Other faces, endings or oxygen contents can give very different values."], "caution": "Some of these results are doubtful; see the notes after them.", "substrate": {"formula": "BaZnOS", "space_group": "Cmcm", "lattice_lengths_A": [3.932, 12.838, 6.094], "face": "(010)", "cells_in_the_ending": 1, "outer_planes_before_relaxing": "S, BaZn at 1.2 Å, O₂ at 2.5 Å", "on_the_relaxed_bare_face": "each element's outermost atom lies at a depth of 0.0 Å for S, 1.2 Å for Zn, 1.2 Å for Ba and 2.5 Å for O", "hse06_gap_eV": 3.38, "r2scan_rvv10_gap_without_spin_orbit_coupling_eV": 2.62, "spin_orbit_coupling_included": true, "bare_ionisation_energy_eV": 6.26, "bare_electron_affinity_eV": 2.89}, "film": {"formula": "RbSmS2", "space_group": "R-3m", "lattice_lengths_A": [4.138, 4.138, 22.897], "face": "(10-14)", "cells_in_the_ending": 1, "outer_planes_before_relaxing": "RbSmS, S at 0.4 Å", "on_the_relaxed_bare_face": "each element's outermost atom lies at a depth of 0.0 Å for Rb, 0.0 Å for S and 0.5 Å for Sm", "note": "The lattice lengths are the unstrained crystal's, and the bare levels the strained film's.", "hse06_gap_eV": 3.09, "r2scan_rvv10_gap_without_spin_orbit_coupling_eV": 2.55, "spin_orbit_coupling_included": true, "bare_ionisation_energy_eV": 5.08, "bare_electron_affinity_eV": 1.99}, "fit": "2 cells of RbSmS₂(10-14) on 3 of BaZnOS(010), with [1-210] along [100], in 71.9 Å² and 120 atoms; the film is strained by +1.5% and −5.0% in the plane and +0.8% along its normal", "values": {"valence_offset_eV": 0.41, "conduction_offset_eV": 0.12, "work_of_separation_J_per_m2": 0.52, "shortest_distance_across_A": 2.9, "interface_dipole_eV": -0.77, "alignment": "between types I and II, as the two conduction edges are nearly level"}, "standard_errors": {}, "definitions": {"valence_offset_eV": "The film's valence edge less the substrate's.", "conduction_offset_eV": "The film's conduction edge less the substrate's.", "work_of_separation_J_per_m2": "The energy to part the interface into two relaxed slabs, with the film still strained.", "shortest_distance_across_A": "The shortest distance between an atom of the substrate and one of the film.", "interface_dipole_eV": "How far joining raises the film's levels against the substrate's, from where a common vacuum level puts them."}, "search": ["the learned potential PET-MAD, with D3's dispersion, relaxed 32 placings, and has a work of separation of 0.55 J/m² for this one", "BaZnOS ends, before relaxing and in one cell of its face, in S, BaZn at 1.2 Å, O₂ at 2.5 Å", "RbSmS₂ ends, before relaxing and in one cell of its face, in RbSmS, S at 0.4 Å", "the potential has no spin, and was given Y in place of Sm"], "other_endings": [], "bonding": "shortest distance across 2.90 Å (Sm–S, the film's atom first); contacts within 1.17 times their covalent radii and 0.7 Å of both atoms' shortest: Sm–S 2.8 per nm² at 2.90–3.02 Å, Rb–S 4.2 per nm² at 3.22–3.62 Å, S–Ba 2.8 per nm² at 3.22 Å, Rb–Zn 1.4 per nm² at 3.73 Å, Rb–Ba 1.4 per nm² at 3.90 Å", "structure": {"cell_A": [[3.932, 0.0, 0.0], [0.0, 18.283, 0.0], [0.0, 0.0, 50.4]], "symbols": "S Ba Zn O O Zn Ba S S Ba Zn O O Zn Ba S S Ba Zn O O Zn Ba S S Ba Zn O O Zn Ba S S Ba Zn O O Zn Ba S S Ba Zn O O Zn Ba S S Ba Zn O O Zn Ba S S Ba Zn O O Zn Ba S S Ba Zn O O Zn Ba S S Rb Sm S S Rb Sm S S Rb Sm S S Rb Sm S S Rb Sm S S Rb Sm S S Rb Sm S S Rb Sm S S Rb Sm S S Rb Sm S S Rb Sm S S Rb Sm S", "substrate_atoms": 72, "positions_from_the_learned_potential_A": [[1.96, 1.52, 7.45], [1.97, 4.57, 8.61], [3.93, 1.52, 8.61], [3.93, 3.07, 9.91], [3.93, 18.25, 9.9], [3.93, 4.57, 11.2], [1.97, 1.53, 11.25], [1.97, 4.57, 12.39], [0.0, 1.52, 13.84], [0.0, 4.57, 14.95], [1.97, 1.52, 15.06], [1.97, 3.05, 16.33], [1.97, 0.0, 16.33], [1.97, 4.57, 17.59], [3.93, 1.52, 17.7], [0.0, 4.57, 18.81], [1.97, 1.52, 20.25], [1.97, 4.61, 21.34], [0.0, 1.51, 21.43], [3.93, 3.02, 22.73], [0.0, 0.05, 22.78], [0.0, 4.6, 23.96], [1.97, 1.55, 23.96], [1.97, 4.59, 25.1], [1.96, 7.62, 7.45], [1.97, 10.66, 8.61], [3.93, 7.62, 8.61], [3.93, 9.17, 9.91], [3.93, 6.06, 9.9], [3.93, 10.66, 11.2], [1.97, 7.62, 11.25], [1.97, 10.67, 12.39], [0.0, 7.62, 13.84], [0.0, 10.67, 14.95], [1.97, 7.62, 15.06], [1.97, 9.14, 16.33], [1.97, 6.09, 16.33], [1.97, 10.67, 17.59], [3.93, 7.62, 17.7], [0.0, 10.67, 18.81], [1.97, 7.63, 20.22], [1.97, 10.67, 21.37], [3.93, 7.63, 21.44], [3.93, 9.08, 22.76], [0.0, 6.1, 22.69], [3.93, 10.64, 23.99], [1.97, 7.62, 24.13], [1.96, 10.57, 25.17], [1.96, 13.71, 7.45], [1.97, 16.76, 8.61], [3.93, 13.71, 8.61], [3.93, 15.26, 9.91], [3.93, 12.15, 9.9], [3.93, 16.76, 11.2], [1.97, 13.71, 11.25], [1.97, 16.76, 12.39], [0.0, 13.71, 13.84], [0.0, 16.76, 14.95], [1.97, 13.71, 15.06], [1.97, 15.24, 16.33], [1.97, 12.19, 16.33], [1.97, 16.76, 17.59], [3.93, 13.71, 17.7], [0.0, 16.76, 18.81], [1.97, 13.71, 20.27], [1.97, 16.71, 21.39], [3.93, 13.71, 21.5], [3.93, 15.25, 22.74], [3.93, 12.16, 22.73], [0.0, 16.74, 24.04], [1.97, 13.65, 24.18], [1.97, 16.84, 25.22], [1.97, 17.13, 42.93], [0.01, 10.73, 42.95], [0.0, 15.36, 42.5], [1.97, 13.42, 42.52], [0.0, 15.25, 39.86], [1.97, 17.95, 39.77], [1.97, 13.3, 39.76], [0.0, 11.43, 39.57], [1.97, 13.3, 36.96], [0.0, 16.01, 36.77], [0.0, 11.43, 36.77], [1.97, 0.43, 36.59], [0.0, 11.37, 33.9], [1.97, 14.08, 33.71], [1.97, 0.36, 33.71], [0.0, 16.78, 33.53], [1.97, 0.38, 31.01], [0.0, 12.23, 30.75], [0.0, 16.78, 30.8], [1.97, 14.83, 30.46], [0.0, 17.01, 28.18], [1.97, 1.11, 27.8], [1.97, 15.26, 27.72], [0.0, 13.66, 26.74], [1.97, 7.99, 42.93], [0.01, 1.59, 42.95], [0.0, 6.22, 42.5], [1.97, 4.28, 42.52], [0.0, 6.1, 39.86], [1.97, 8.81, 39.77], [1.97, 4.16, 39.76], [0.0, 2.28, 39.57], [1.97, 4.16, 36.96], [0.0, 6.87, 36.77], [0.0, 2.29, 36.77], [1.97, 9.57, 36.59], [0.0, 2.23, 33.9], [1.97, 4.93, 33.71], [1.97, 9.5, 33.71], [0.0, 7.64, 33.53], [1.97, 9.53, 30.79], [0.01, 3.02, 30.85], [0.01, 7.6, 30.59], [1.97, 5.72, 30.58], [0.0, 7.29, 27.7], [3.92, 10.46, 27.68], [1.97, 5.35, 27.85], [0.0, 3.56, 27.8]], "relaxed_positions_A": [[1.96, 1.52, 7.45], [1.97, 4.57, 8.61], [3.93, 1.52, 8.61], [3.93, 3.07, 9.91], [3.93, 18.25, 9.9], [3.93, 4.57, 11.2], [1.97, 1.53, 11.25], [1.97, 4.57, 12.39], [0.0, 1.52, 13.84], [0.0, 4.57, 14.95], [1.97, 1.52, 15.06], [1.97, 3.05, 16.33], [1.97, 0.0, 16.33], [1.97, 4.57, 17.59], [3.93, 1.52, 17.7], [0.0, 4.57, 18.81], [1.97, 1.52, 20.25], [1.97, 4.61, 21.34], [0.0, 1.51, 21.43], [3.93, 3.02, 22.73], [0.0, 0.05, 22.78], [0.0, 4.6, 23.95], [1.97, 1.56, 23.97], [1.97, 4.61, 25.08], [1.96, 7.62, 7.45], [1.97, 10.66, 8.61], [3.93, 7.62, 8.61], [3.93, 9.17, 9.91], [3.93, 6.06, 9.9], [3.93, 10.66, 11.2], [1.97, 7.62, 11.25], [1.97, 10.67, 12.39], [0.0, 7.62, 13.84], [0.0, 10.67, 14.95], [1.97, 7.62, 15.06], [1.97, 9.14, 16.33], [1.97, 6.09, 16.33], [1.97, 10.67, 17.59], [3.93, 7.62, 17.7], [0.0, 10.67, 18.81], [1.97, 7.63, 20.22], [1.97, 10.67, 21.38], [3.93, 7.63, 21.44], [3.93, 9.08, 22.76], [0.0, 6.11, 22.68], [3.93, 10.64, 24.0], [1.97, 7.63, 24.1], [1.96, 10.56, 25.18], [1.96, 13.71, 7.45], [1.97, 16.76, 8.61], [3.93, 13.71, 8.61], [3.93, 15.26, 9.91], [3.93, 12.15, 9.9], [3.93, 16.76, 11.2], [1.97, 13.71, 11.25], [1.97, 16.76, 12.39], [0.0, 13.71, 13.84], [0.0, 16.76, 14.95], [1.97, 13.71, 15.06], [1.97, 15.24, 16.33], [1.97, 12.19, 16.33], [1.97, 16.76, 17.59], [3.93, 13.71, 17.7], [0.0, 16.76, 18.81], [1.97, 13.71, 20.27], [1.97, 16.72, 21.4], [3.93, 13.71, 21.5], [3.93, 15.25, 22.74], [3.93, 12.16, 22.73], [0.0, 16.74, 24.04], [1.97, 13.64, 24.16], [1.97, 16.84, 25.23], [1.97, 17.21, 43.08], [0.01, 10.81, 43.1], [0.0, 15.44, 42.65], [1.97, 13.5, 42.67], [0.0, 15.32, 40.01], [1.97, 18.03, 39.92], [1.97, 13.38, 39.91], [0.0, 11.5, 39.72], [1.97, 13.38, 37.11], [0.0, 16.08, 36.92], [0.0, 11.51, 36.92], [1.97, 0.51, 36.73], [0.0, 11.45, 34.04], [1.97, 14.15, 33.86], [1.97, 0.44, 33.86], [0.0, 16.86, 33.67], [1.97, 0.44, 31.08], [0.0, 12.22, 30.85], [0.0, 16.79, 30.9], [1.97, 14.78, 30.55], [0.0, 17.01, 28.22], [1.97, 1.06, 27.84], [1.97, 15.2, 27.77], [0.0, 13.59, 26.71], [1.97, 8.07, 43.08], [0.01, 1.67, 43.1], [0.0, 6.3, 42.65], [1.97, 4.36, 42.67], [0.0, 6.18, 40.01], [1.97, 8.89, 39.92], [1.97, 4.24, 39.91], [0.0, 2.36, 39.72], [1.97, 4.24, 37.11], [0.0, 6.94, 36.92], [0.0, 2.37, 36.92], [1.97, 9.65, 36.73], [0.0, 2.3, 34.04], [1.97, 5.01, 33.86], [1.97, 9.58, 33.86], [0.0, 7.72, 33.67], [1.97, 9.62, 30.86], [0.0, 3.04, 30.94], [0.0, 7.63, 30.67], [1.97, 5.69, 30.68], [0.0, 7.33, 27.75], [3.93, 10.48, 27.72], [1.97, 5.33, 27.89], [0.0, 3.47, 27.84]], "largest_force_eV_per_A": 0.056}, "notes_on_the_results": {"warnings": ["In the slab of RbSmS₂, the elements' potentials have shifted from the bulk's by amounts that differ by 0.66 eV, and their mean places its edges.", "The joined cell has rearranged, moving an atom of Rb in RbSmS₂ by 2.0 Å, and another search could end elsewhere."]}, "run_times": ["structure search with the learned potential PET-MAD and D3 (120 atoms): 213 s on 16 vCPUs (Intel Xeon).", "r²SCAN+rVV10 potentials and edges of a bulk crystal in our DFT code, 2 runs (4 to 8 atoms): 7 to 11 s each on 16 vCPUs (AMD EPYC, Intel Xeon).", "HSE06 band edges of a bulk crystal in our DFT code (8 atoms): 10 s on 16 vCPUs (AMD EPYC).", "HSE06 band edges of a bulk crystal in our DFT code (4 atoms): 29 s on 16 vCPUs (AMD EPYC).", "r²SCAN+rVV10 relaxation of a slab in our DFT code, 3 runs (48 to 120 atoms): 125 to 481 s each on 16 vCPUs (Intel Xeon).", "r²SCAN+rVV10 single point of a slab in our DFT code, 3 runs (48 to 120 atoms): 44 to 263 s each on 16 vCPUs (AMD EPYC, Intel Xeon)."]}